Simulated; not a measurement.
{"material": "Pnma Sr₂Ge(001) on Fm-3m MgSe(100)", "family": "junctions of semiconductors and insulators", "design": {"substrate": "MgSe", "film": "Sr2Ge", "fit": 1}, "method": "One abrupt interface between two stoichiometric slabs in vacuum, at 0 K, with the film strained to the substrate. Indices are on the axes of each space group's standard setting. Each crystal was relaxed beforehand in r²SCAN+rVV10 in VASP. The learned potential PET-MAD ranked its faces and endings, and with D3 chose the arrangement, and but for magnetic metals and some other magnets set the film's thinning and inner displacements and each slab's far face, which DFT holds as they are. r²SCAN+rVV10 in our DFT code (PAW, 480 eV, dipole correction) relaxed up to 6 Å on each side of the interface, and the same atoms of each slab alone, for up to three pairs of endings. The values are those of the pair with the highest work of separation less the cost of its two cuts, which is the potential's less what the bare slabs gain in DFT. Band edges are those of the unstrained bulk crystals in HSE06, plus any spin–orbit shift from r²SCAN in VASP, lined up by the atoms' potentials in each slab's middle, and followed to the interface along any field there.", "check_against_measurements": {"summary": "The valence offsets were compared with published measurements on 103 pairs, whatever face was measured, and the conduction offsets on 40, many of them derived from measured gaps. They were 0.91 and 0.93 eV off (root mean square). Half of the valence offsets were within 0.38 eV, but 19 missed by over 1 eV, and the worst by 3.9 eV. Sorted afterwards, those with a face that is said to be made neutral by a partly filled plane, or with a warning of a field, did no better than predicting no change, and those with a gap of over 6 eV were about 1.2 eV off. The work and the dipole are unchecked. About a fifth of the library was added after this comparison: most of its magnets, ordered alloys and semimetals, every crystal of over 24 atoms, and those with Pr, Nd or a noble gas.", "properties": {"valence offset": {"bar": "missed, with a mean error in a change of 0.92 eV, against a bar of 0.35 and 1.76 for predicting no change", "least_change_taken_as_resolved": "0.95 eV"}, "conduction offset": {"bar": "missed, with a mean error in a change of 0.70 eV, against a bar of 0.35 and 1.42 for predicting no change", "least_change_taken_as_resolved": "0.95 eV"}}}, "known_limit": "Our DFT code often warns that a k-mesh, which is shifted off Γ, lacks the crystal's symmetry. For 107 bulk crystals with that warning, the HSE06 gaps were within 0.1 eV of VASP's. Its effect on the slabs is untested.", "warnings": ["Nothing tests how far the two crystals would react in time, or whether this interface could be grown. Other faces, endings or oxygen contents can give very different values."], "caution": "Some of these results are doubtful; see the notes after them.", "substrate": {"formula": "MgSe", "space_group": "Fm-3m", "lattice_lengths_A": [5.451, 5.451, 5.451], "face": "(100)", "cells_in_the_ending": 1, "outer_planes_before_relaxing": "MgSe, MgSe at 2.7 Å", "on_the_relaxed_bare_face": "each element's outermost atom lies at a depth of 0.0 Å for Se and 0.2 Å for Mg", "hse06_gap_eV": 2.54, "r2scan_rvv10_gap_without_spin_orbit_coupling_eV": 2.47, "spin_orbit_coupling_included": true, "bare_ionisation_energy_eV": 5.51, "bare_electron_affinity_eV": 2.97}, "film": {"formula": "Sr2Ge", "space_group": "Pnma", "lattice_lengths_A": [8.11, 5.14, 9.569], "face": "(001)", "cells_in_the_ending": 1, "outer_planes_before_relaxing": "Sr, SrGe at 0.8 Å, SrGe at 2.5 Å", "on_the_relaxed_bare_face": "each element's outermost atom lies at a depth of 0.0 Å for Sr and 0.9 Å for Ge", "note": "The lattice lengths are the unstrained crystal's, and the bare levels the strained film's.", "hse06_gap_eV": 0.78, "r2scan_rvv10_gap_without_spin_orbit_coupling_eV": 0.64, "spin_orbit_coupling_included": true, "bare_ionisation_energy_eV": 2.66, "bare_electron_affinity_eV": 1.88}, "fit": "3 cells of Sr₂Ge(001) on 8 of MgSe(100), with [100] along [011], in 118.9 Å² and 202 atoms; the film is strained by +0.0% and −5.0% in the plane and +1.7% along its normal", "values": {"valence_offset_eV": 2.28, "conduction_offset_eV": 0.52, "work_of_separation_J_per_m2": 0.74, "shortest_distance_across_A": 2.61, "interface_dipole_eV": -0.57, "alignment": "staggered (type II), with the lower conduction edge in MgSe and the higher valence edge in Sr₂Ge"}, "standard_errors": {}, "definitions": {"valence_offset_eV": "The film's valence edge less the substrate's.", "conduction_offset_eV": "The film's conduction edge less the substrate's.", "work_of_separation_J_per_m2": "The energy to part the interface into two relaxed slabs, with the film still strained.", "shortest_distance_across_A": "The shortest distance between an atom of the substrate and one of the film.", "interface_dipole_eV": "How far joining raises the film's levels against the substrate's, from where a common vacuum level puts them."}, "search": ["the learned potential PET-MAD, with D3's dispersion, relaxed 32 placings, and has a work of separation of 0.93 J/m² for this one", "MgSe ends, before relaxing and in one cell of its face, in MgSe, MgSe at 2.7 Å", "Sr₂Ge ends, before relaxing and in one cell of its face, in Sr, SrGe at 0.8 Å, SrGe at 2.5 Å"], "other_endings": [], "bonding": "shortest distance across 2.61 Å (Ge–Mg, the film's atom first); contacts within 1.17 times their covalent radii and 0.7 Å of both atoms' shortest: Ge–Mg 2.5 per nm² at 2.61–2.69 Å, Sr–Se 8.4 per nm² at 3.11–3.39 Å, Sr–Mg 4.2 per nm² at 3.52–3.89 Å", "structure": {"cell_A": [[7.709, 0.0, 0.0], [0.0, 15.418, 0.0], [0.0, 0.0, 56.0]], "symbols": "Mg Se Mg Se Mg Se Mg Se Mg Se Mg Se Mg Se Mg Se Mg Se Mg Se Mg Se Mg Se Mg Se Mg Se Mg Se Mg Se Mg Se Mg Se Mg Se Mg Se Mg Se Mg Se Mg Se Mg Se Mg Se Mg Se Mg Se Mg Se Mg Se Mg Se Mg Se Mg Se Mg Se Mg Se Mg Se Mg Se Mg Se Mg Se Mg Se Mg Se Mg Se Mg Se Mg Se Mg Se Mg Se Mg Se Mg Se Mg Se Mg Se Mg Se Mg Se Mg Se Mg Se Mg Se Mg Se Mg Se Sr Ge Sr Sr Ge Sr Sr Ge Sr Sr Ge Sr Sr Ge Sr Sr Ge Sr Sr Ge Sr Sr Ge Sr Sr Ge Sr Sr Ge Sr Sr Ge Sr Sr Ge Sr Sr Ge Sr Sr Ge Sr Sr Ge Sr Sr Ge Sr Sr Ge Sr Sr Ge Sr Sr Ge Sr Sr Ge Sr Sr Ge Sr Sr Ge Sr Sr Ge Sr Sr Ge Sr Sr Ge Sr Sr Ge Sr Sr Ge Sr Sr Ge Sr Sr Ge Sr Sr Ge Sr", "substrate_atoms": 112, "positions_from_the_learned_potential_A": [[0.01, 3.85, 7.18], [1.93, 1.92, 6.97], [1.93, 1.93, 9.7], [7.71, 3.85, 9.81], [0.0, 3.85, 12.5], [1.93, 1.93, 12.5], [1.93, 1.93, 15.22], [0.0, 3.85, 15.22], [0.0, 3.85, 17.95], [1.93, 1.93, 17.95], [2.04, 1.94, 20.7], [7.69, 3.85, 20.87], [7.68, 0.05, 23.23], [2.16, 1.78, 23.49], [0.01, 7.71, 7.18], [1.93, 5.77, 6.97], [1.93, 5.78, 9.7], [7.71, 7.71, 9.81], [0.0, 7.71, 12.5], [1.93, 5.78, 12.5], [1.93, 5.78, 15.22], [0.0, 7.71, 15.22], [0.0, 7.71, 17.95], [1.93, 5.78, 17.95], [2.04, 5.77, 20.7], [7.68, 7.65, 20.7], [0.08, 3.91, 23.46], [2.16, 5.87, 23.49], [0.01, 11.56, 7.18], [1.93, 9.63, 6.97], [1.93, 9.64, 9.7], [7.71, 11.56, 9.81], [0.0, 11.56, 12.5], [1.93, 9.64, 12.5], [1.93, 9.64, 15.22], [0.0, 11.56, 15.22], [0.0, 11.56, 17.95], [1.93, 9.64, 17.95], [1.95, 9.59, 20.66], [7.64, 11.56, 20.59], [7.7, 7.71, 23.24], [1.77, 9.75, 23.47], [0.01, 15.41, 7.18], [1.93, 13.48, 6.97], [1.93, 13.49, 9.7], [7.71, 15.42, 9.81], [0.0, 15.42, 12.5], [1.93, 13.49, 12.5], [1.93, 13.49, 15.22], [0.0, 15.42, 15.22], [0.0, 15.42, 17.95], [1.93, 13.49, 17.95], [1.94, 13.54, 20.66], [7.67, 0.06, 20.7], [7.5, 11.57, 23.07], [1.74, 13.36, 23.48], [3.86, 3.85, 7.18], [5.79, 1.92, 6.97], [5.78, 1.93, 9.7], [3.85, 3.85, 9.81], [3.85, 3.85, 12.5], [5.78, 1.93, 12.5], [5.78, 1.93, 15.22], [3.85, 3.85, 15.22], [3.85, 3.85, 17.95], [5.78, 1.93, 17.95], [5.71, 1.95, 20.53], [3.92, 3.86, 20.79], [3.6, 15.01, 24.44], [6.25, 1.9, 24.47], [3.86, 7.71, 7.18], [5.79, 5.77, 6.97], [5.78, 5.78, 9.7], [3.85, 7.71, 9.81], [3.85, 7.71, 12.5], [5.78, 5.78, 12.5], [5.78, 5.78, 15.22], [3.85, 7.71, 15.22], [3.85, 7.71, 17.95], [5.78, 5.78, 17.95], [5.71, 5.77, 20.53], [3.88, 7.72, 20.73], [3.56, 3.81, 24.49], [6.25, 5.93, 24.53], [3.86, 11.56, 7.18], [5.79, 9.63, 6.97], [5.78, 9.64, 9.7], [3.85, 11.56, 9.81], [3.85, 11.56, 12.5], [5.78, 9.64, 12.5], [5.78, 9.64, 15.22], [3.85, 11.56, 15.22], [3.85, 11.56, 17.95], [5.78, 9.64, 17.95], [5.73, 9.58, 20.6], [3.85, 11.57, 20.69], [3.63, 8.06, 24.42], [5.75, 9.67, 23.7], [3.86, 15.41, 7.18], [5.79, 13.48, 6.97], [5.78, 13.49, 9.7], [3.85, 15.42, 9.81], [3.85, 15.42, 12.5], [5.78, 13.49, 12.5], [5.78, 13.49, 15.22], [3.85, 15.42, 15.22], [3.85, 15.42, 17.95], [5.78, 13.49, 17.95], [5.73, 13.56, 20.59], [3.88, 15.42, 20.72], [3.87, 11.57, 23.24], [5.75, 13.5, 23.68], [1.01, 8.95, 49.03], [7.19, 6.38, 48.19], [4.11, 6.37, 48.28], [6.3, 8.95, 46.53], [3.15, 8.94, 46.46], [1.25, 6.37, 45.63], [5.05, 6.38, 44.22], [7.07, 8.96, 43.48], [2.53, 8.95, 43.26], [0.1, 6.39, 41.72], [3.26, 6.38, 41.5], [5.28, 8.96, 40.76], [1.43, 8.96, 39.36], [7.12, 6.38, 38.61], [3.95, 6.39, 38.4], [6.39, 8.95, 36.85], [3.22, 8.96, 36.63], [1.2, 6.37, 35.89], [5.05, 6.38, 34.49], [7.07, 8.96, 33.74], [2.53, 8.95, 33.53], [0.1, 6.39, 31.99], [3.26, 6.38, 31.77], [5.25, 8.9, 30.95], [1.28, 8.98, 29.54], [7.05, 6.42, 28.97], [3.96, 6.39, 28.69], [6.17, 8.9, 26.8], [3.08, 8.89, 27.02], [1.23, 6.29, 26.36], [1.01, 14.09, 49.03], [7.19, 11.52, 48.19], [4.11, 11.51, 48.28], [6.3, 14.08, 46.53], [3.15, 14.08, 46.46], [1.25, 11.51, 45.63], [5.05, 11.52, 44.22], [7.07, 14.1, 43.48], [2.53, 14.09, 43.26], [0.1, 11.53, 41.72], [3.26, 11.52, 41.5], [5.28, 14.1, 40.76], [1.43, 14.1, 39.36], [7.12, 11.52, 38.61], [3.95, 11.53, 38.4], [6.39, 14.09, 36.85], [3.22, 14.1, 36.63], [1.2, 11.51, 35.89], [5.05, 11.52, 34.49], [7.07, 14.1, 33.74], [2.53, 14.09, 33.53], [0.1, 11.53, 31.99], [3.26, 11.52, 31.77], [5.25, 14.14, 30.95], [1.29, 14.12, 29.55], [7.11, 11.54, 28.74], [3.98, 11.53, 28.65], [6.17, 14.13, 26.81], [3.08, 14.19, 27.02], [1.48, 11.54, 26.15], [1.01, 3.81, 49.03], [7.19, 1.24, 48.19], [4.11, 1.23, 48.28], [6.3, 3.81, 46.53], [3.15, 3.81, 46.46], [1.25, 1.23, 45.63], [5.05, 1.24, 44.22], [7.07, 3.82, 43.48], [2.53, 3.81, 43.26], [0.1, 1.25, 41.72], [3.26, 1.24, 41.5], [5.28, 3.83, 40.76], [1.43, 3.83, 39.36], [7.12, 1.24, 38.61], [3.95, 1.25, 38.4], [6.39, 3.81, 36.85], [3.22, 3.82, 36.63], [1.2, 1.23, 35.89], [5.05, 1.24, 34.49], [7.07, 3.82, 33.74], [2.53, 3.81, 33.53], [0.1, 1.25, 31.99], [3.26, 1.24, 31.77], [5.26, 3.81, 30.99], [1.29, 3.83, 29.66], [7.05, 1.26, 28.97], [3.97, 1.26, 28.67], [6.13, 3.86, 26.93], [3.02, 3.83, 27.11], [1.21, 1.39, 26.36]], "relaxed_positions_A": [[0.01, 3.85, 7.18], [1.93, 1.92, 6.97], [1.93, 1.93, 9.7], [7.71, 3.85, 9.81], [0.0, 3.85, 12.5], [1.93, 1.93, 12.5], [1.93, 1.93, 15.22], [0.0, 3.85, 15.22], [0.0, 3.85, 17.95], [1.93, 1.93, 17.95], [2.05, 1.94, 20.77], [7.7, 3.86, 20.84], [7.71, 0.07, 23.23], [2.19, 1.75, 23.48], [0.01, 7.71, 7.18], [1.93, 5.77, 6.97], [1.93, 5.78, 9.7], [7.71, 7.71, 9.81], [0.0, 7.71, 12.5], [1.93, 5.78, 12.5], [1.93, 5.78, 15.22], [0.0, 7.71, 15.22], [0.0, 7.71, 17.95], [1.93, 5.78, 17.95], [2.05, 5.77, 20.77], [7.68, 7.65, 20.68], [0.1, 3.92, 23.47], [2.19, 5.88, 23.48], [0.01, 11.56, 7.18], [1.93, 9.63, 6.97], [1.93, 9.64, 9.7], [7.71, 11.56, 9.81], [0.0, 11.56, 12.5], [1.93, 9.64, 12.5], [1.93, 9.64, 15.22], [0.0, 11.56, 15.22], [0.0, 11.56, 17.95], [1.93, 9.64, 17.95], [1.94, 9.6, 20.7], [7.64, 11.56, 20.58], [7.74, 7.68, 23.24], [1.76, 9.75, 23.42], [0.01, 15.41, 7.18], [1.93, 13.48, 6.97], [1.93, 13.49, 9.7], [7.71, 15.42, 9.81], [0.0, 15.42, 12.5], [1.93, 13.49, 12.5], [1.93, 13.49, 15.22], [0.0, 15.42, 15.22], [0.0, 15.42, 17.95], [1.93, 13.49, 17.95], [1.94, 13.53, 20.7], [7.68, 0.06, 20.68], [7.48, 11.57, 23.09], [1.74, 13.36, 23.42], [3.86, 3.85, 7.18], [5.79, 1.92, 6.97], [5.78, 1.93, 9.7], [3.85, 3.85, 9.81], [3.85, 3.85, 12.5], [5.78, 1.93, 12.5], [5.78, 1.93, 15.22], [3.85, 3.85, 15.22], [3.85, 3.85, 17.95], [5.78, 1.93, 17.95], [5.72, 1.94, 20.59], [3.92, 3.85, 20.72], [3.56, 14.96, 24.52], [6.29, 1.93, 24.4], [3.86, 7.71, 7.18], [5.79, 5.77, 6.97], [5.78, 5.78, 9.7], [3.85, 7.71, 9.81], [3.85, 7.71, 12.5], [5.78, 5.78, 12.5], [5.78, 5.78, 15.22], [3.85, 7.71, 15.22], [3.85, 7.71, 17.95], [5.78, 5.78, 17.95], [5.72, 5.77, 20.58], [3.87, 7.71, 20.66], [3.49, 3.79, 24.58], [6.3, 5.93, 24.47], [3.86, 11.56, 7.18], [5.79, 9.63, 6.97], [5.78, 9.64, 9.7], [3.85, 11.56, 9.81], [3.85, 11.56, 12.5], [5.78, 9.64, 12.5], [5.78, 9.64, 15.22], [3.85, 11.56, 15.22], [3.85, 11.56, 17.95], [5.78, 9.64, 17.95], [5.73, 9.57, 20.7], [3.85, 11.57, 20.66], [3.6, 8.12, 24.51], [5.72, 9.64, 23.59], [3.86, 15.41, 7.18], [5.79, 13.48, 6.97], [5.78, 13.49, 9.7], [3.85, 15.42, 9.81], [3.85, 15.42, 12.5], [5.78, 13.49, 12.5], [5.78, 13.49, 15.22], [3.85, 15.42, 15.22], [3.85, 15.42, 17.95], [5.78, 13.49, 17.95], [5.73, 13.56, 20.69], [3.88, 15.42, 20.65], [3.87, 11.57, 23.24], [5.73, 13.53, 23.59], [0.97, 8.96, 49.07], [7.15, 6.39, 48.22], [4.07, 6.38, 48.32], [6.26, 8.95, 46.57], [3.11, 8.95, 46.49], [1.21, 6.38, 45.67], [5.01, 6.39, 44.26], [7.03, 8.97, 43.51], [2.49, 8.96, 43.3], [0.06, 6.4, 41.76], [3.22, 6.39, 41.54], [5.24, 8.97, 40.8], [1.39, 8.97, 39.39], [7.08, 6.39, 38.65], [3.91, 6.4, 38.43], [6.35, 8.96, 36.89], [3.18, 8.97, 36.67], [1.16, 6.38, 35.93], [5.01, 6.39, 34.52], [7.03, 8.97, 33.78], [2.49, 8.96, 33.56], [0.06, 6.4, 32.02], [3.22, 6.39, 31.81], [5.23, 8.92, 31.05], [1.28, 8.96, 29.6], [7.04, 6.41, 28.97], [3.93, 6.4, 28.75], [6.18, 8.92, 26.87], [3.06, 8.9, 27.03], [1.21, 6.29, 26.4], [0.97, 14.1, 49.07], [7.15, 11.53, 48.22], [4.07, 11.52, 48.32], [6.26, 14.09, 46.57], [3.11, 14.09, 46.49], [1.21, 11.52, 45.67], [5.01, 11.52, 44.26], [7.03, 14.11, 43.51], [2.49, 14.1, 43.3], [0.06, 11.54, 41.76], [3.22, 11.53, 41.54], [5.24, 14.11, 40.8], [1.39, 14.11, 39.39], [7.08, 11.53, 38.65], [3.91, 11.54, 38.43], [6.35, 14.1, 36.89], [3.18, 14.11, 36.67], [1.16, 11.52, 35.93], [5.01, 11.52, 34.52], [7.03, 14.11, 33.78], [2.49, 14.1, 33.56], [0.06, 11.54, 32.02], [3.22, 11.53, 31.81], [5.23, 14.15, 31.05], [1.28, 14.12, 29.6], [7.12, 11.54, 28.74], [3.98, 11.53, 28.7], [6.18, 14.12, 26.88], [3.05, 14.17, 27.03], [1.49, 11.54, 26.17], [0.97, 3.82, 49.07], [7.15, 1.25, 48.22], [4.07, 1.24, 48.32], [6.26, 3.81, 46.57], [3.11, 3.81, 46.49], [1.21, 1.24, 45.67], [5.01, 1.25, 44.26], [7.03, 3.83, 43.51], [2.49, 3.82, 43.3], [0.06, 1.26, 41.76], [3.22, 1.25, 41.54], [5.24, 3.83, 40.8], [1.39, 3.83, 39.39], [7.08, 1.25, 38.65], [3.91, 1.26, 38.43], [6.35, 3.82, 36.89], [3.18, 3.83, 36.67], [1.16, 1.24, 35.93], [5.01, 1.25, 34.52], [7.03, 3.83, 33.78], [2.49, 3.82, 33.56], [0.06, 1.26, 32.02], [3.22, 1.25, 31.81], [5.23, 3.82, 31.07], [1.26, 3.83, 29.7], [7.03, 1.26, 28.96], [3.93, 1.26, 28.74], [6.12, 3.85, 26.98], [2.99, 3.83, 27.14], [1.19, 1.4, 26.4]], "largest_force_eV_per_A": 0.047}, "notes_on_the_results": {"warnings": ["The joined cell has rearranged, moving an atom of Mg in MgSe by 1.2 Å, and another search could end elsewhere."]}, "run_times": ["structure search with the learned potential PET-MAD and D3 (202 atoms): 148 s on 16 vCPUs (AMD EPYC).", "r²SCAN+rVV10 potentials and edges of a bulk crystal in our DFT code, 2 runs (2 to 12 atoms): 5 to 7 s each on 16 vCPUs (AMD EPYC).", "HSE06 band edges of a bulk crystal in our DFT code, 2 runs (2 to 12 atoms): 6 to 15 s each on 16 vCPUs (AMD EPYC, Intel Xeon).", "r²SCAN+rVV10 relaxation of a slab in our DFT code, 2 runs (112 to 202 atoms): 239 to 1,120 s each on 16 vCPUs (Intel Xeon).", "r²SCAN+rVV10 single point of a slab in our DFT code, 2 runs (112 to 202 atoms): 130 to 708 s each on 16 vCPUs (Intel Xeon).", "r²SCAN+rVV10 relaxation of a slab in our DFT code (90 atoms): 452 s on 16 vCPUs (Intel Xeon).", "r²SCAN+rVV10 single point of a slab in our DFT code (90 atoms): 447 s on 16 vCPUs (Intel Xeon)."]}